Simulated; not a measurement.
{"material": "P-43m Cu₃NbS₄(100) on P4₂/nmc ZrO₂(001)", "family": "junctions of semiconductors and insulators", "design": {"substrate": "ZrO2 P4_2/nmc", "film": "Cu3NbS4", "fit": 1}, "method": "One abrupt interface between two stoichiometric slabs in vacuum, at 0 K, with the film strained to the substrate. Indices are on the axes of each space group's standard setting. Each crystal was relaxed beforehand in r²SCAN+rVV10 in VASP. The learned potential PET-MAD ranked its faces and endings, and with D3 chose the arrangement, and but for magnetic metals and some other magnets set the film's thinning and inner displacements and each slab's far face, which DFT holds as they are. r²SCAN+rVV10 in our DFT code (PAW, 480 eV, dipole correction) relaxed up to 6 Å on each side of the interface, and the same atoms of each slab alone, for up to three pairs of endings. The values are those of the pair with the highest work of separation less the cost of its two cuts, which is the potential's less what the bare slabs gain in DFT. That pair's bare film is then compared, by its shape, with a table, made once beforehand, of the substrates that this library's calculations relaxed for the same cut of its face. Here the most like of them lies clearly above the lowest in a cell that tiles this one, of those with no more paired anions. So the film is also started from that lowest slab, strained to fit, and relaxed and run in the same way as the search's. It ends 0.26 J/m² lower, so the work of separation, the film's bare levels and the dipole are that film's. The field that carries the film's band edges to the interface in the joined cell is still fitted with the search's own film. Band edges are those of the unstrained bulk crystals in HSE06, plus any spin–orbit shift, lined up by the atoms' potentials in each slab's middle, and followed to the interface along any field there. The spin–orbit shifts of ZrO₂ and Cu₃NbS₄ are from r²SCAN in VASP.", "check_against_measurements": {"summary": "The valence offsets were compared with published measurements on 103 pairs, whatever face was measured, and the conduction offsets on 40, many of them derived from measured gaps. They were 0.91 and 0.93 eV off (root mean square). Half of the valence offsets were within 0.38 eV, but 19 missed by over 1 eV, and the worst by 3.9 eV. Sorted afterwards, those with a face that is said to be made neutral by a partly filled plane, or with a warning of a field, did no better than predicting no change, and those with a gap of over 6 eV were about 1.2 eV off. The work and the dipole are unchecked. About a fifth of the library was added after this comparison: most of its magnets, ordered alloys and semimetals, every crystal of over 24 atoms, and those with Pr, Nd or a noble gas.", "properties": {"valence offset": {"bar": "missed, with a mean error in a change of 0.92 eV, against a bar of 0.35 and 1.76 for predicting no change", "least_change_taken_as_resolved": "0.95 eV"}, "conduction offset": {"bar": "missed, with a mean error in a change of 0.70 eV, against a bar of 0.35 and 1.42 for predicting no change", "least_change_taken_as_resolved": "0.95 eV"}}}, "warnings": ["Nothing tests how far the two crystals would react in time, or whether this interface could be grown. Other faces, endings or oxygen contents can give very different values."], "caution": "Some of these results are doubtful; see the notes after them.", "substrate": {"formula": "ZrO2", "space_group": "P4_2/nmc", "lattice_lengths_A": [3.596, 3.596, 5.201], "face": "(001)", "cells_in_the_ending": 1, "outer_planes_before_relaxing": "O, Zr at 1.0 Å, O at 2.1 Å, O at 2.6 Å", "on_the_relaxed_bare_face": "each element's outermost atom lies at a depth of 0.0 Å for O and 0.9 Å for Zr", "hse06_gap_eV": 5.69, "r2scan_rvv10_gap_without_spin_orbit_coupling_eV": 4.58, "spin_orbit_coupling_included": true, "bare_ionisation_energy_eV": 8.9, "bare_electron_affinity_eV": 3.2}, "film": {"formula": "Cu3NbS4", "space_group": "P-43m", "lattice_lengths_A": [5.448, 5.448, 5.448], "face": "(100)", "cells_in_the_ending": 2, "outer_planes_before_relaxing": "Cu, S₄ at 1.4 Å, Cu₄Nb₂ at 2.7 Å", "on_the_relaxed_bare_face": "each element's outermost atom lies at a depth of 0.0 Å for S, 1.1 Å for Nb and 1.2 Å for Cu", "note": "The lattice lengths are the unstrained crystal's, and the bare levels the strained film's.", "hse06_gap_eV": 2.58, "r2scan_rvv10_gap_without_spin_orbit_coupling_eV": 1.81, "spin_orbit_coupling_included": true, "bare_ionisation_energy_eV": 6.62, "bare_electron_affinity_eV": 4.04}, "fit": "2 cells of Cu₃NbS₄(100) on 5 of ZrO₂(001), with [011] along [120], in 64.7 Å² and 169 atoms; the film is strained by +4.4% and +4.4% in the plane and −1.3% along its normal", "values": {"valence_offset_eV": null, "conduction_offset_eV": null, "work_of_separation_J_per_m2": null, "shortest_distance_across_A": 1.88, "interface_dipole_eV": null, "alignment": null}, "standard_errors": {}, "definitions": {"valence_offset_eV": "The film's valence edge less the substrate's.", "conduction_offset_eV": "The film's conduction edge less the substrate's.", "work_of_separation_J_per_m2": "The energy to part the interface into two relaxed slabs, with the film still strained.", "shortest_distance_across_A": "The shortest distance between an atom of the substrate and one of the film.", "interface_dipole_eV": "How far joining raises the film's levels against the substrate's, from where a common vacuum level puts them."}, "search": ["ZrO₂ ends, before relaxing and in one cell of its face, in O, Zr at 1.0 Å, O at 2.1 Å, O at 2.6 Å", "Cu₃NbS₄(100) is made neutral by a partly filled outer plane, and ends, before relaxing and in 2 cells of its face, in Cu, S₄ at 1.4 Å, Cu₄Nb₂ at 2.7 Å"], "other_endings": [], "bonding": "shortest distance across 1.88 Å (Cu–O, the film's atom first); contacts within 1.17 times their covalent radii and 0.7 Å of both atoms' shortest: Cu–O 3.1 per nm² at 1.88–2.16 Å, S–Zr 1.5 per nm² at 3.23 Å", "structure": {"cell_A": [[3.596, 7.192, 0.0], [-7.192, 3.596, 0.0], [0.0, 0.0, 53.76]], "symbols": "O Zr O O Zr O O Zr O O Zr O O Zr O O Zr O O Zr O O Zr O O Zr O O Zr O O Zr O O Zr O O Zr O O Zr O O Zr O O Zr O O Zr O O Zr O O Zr O O Zr O O Zr O O Zr O O Zr O O Zr O O Zr O O Zr O O Zr O O Zr O O Zr O O Zr O O Zr O O Zr O O Zr O O Zr O O Zr O Cu S S S S Cu Cu Nb Cu Cu Nb S S S S Cu Cu S S S S Cu Cu Nb Cu Cu Nb S S S S Cu Cu S S S S Cu Cu Nb Cu Cu Nb S S S S Cu Cu S S S S Cu Cu Nb Cu Cu Nb S S S S Cu", "substrate_atoms": 105, "positions_from_the_learned_potential_A": [[-1.82, 3.6, 6.89], [-1.81, 5.4, 7.83], [-3.61, 5.4, 8.77], [-1.81, 3.6, 9.5], [-3.61, 3.6, 10.47], [-3.6, 5.4, 11.48], [-1.8, 3.6, 12.08], [-1.8, 5.39, 13.09], [-3.6, 5.39, 14.14], [-1.8, 3.6, 14.65], [-3.6, 3.6, 15.69], [-3.6, 5.39, 16.74], [-1.8, 3.6, 17.25], [-1.8, 5.39, 18.3], [-3.59, 5.43, 19.32], [-1.81, 3.62, 19.9], [-3.59, 3.58, 20.9], [-3.69, 5.4, 21.89], [-1.85, 3.6, 22.56], [-1.88, 5.38, 23.52], [-3.7, 5.26, 24.48], [-1.82, 7.2, 6.89], [-1.81, 9.0, 7.83], [-3.61, 9.0, 8.77], [-1.81, 7.2, 9.5], [-3.61, 7.19, 10.47], [-3.6, 8.99, 11.48], [-1.8, 7.19, 12.08], [-1.8, 8.99, 13.09], [-3.6, 8.99, 14.14], [-1.8, 7.19, 14.65], [-3.6, 7.19, 15.69], [-3.6, 8.99, 16.74], [-1.8, 7.19, 17.25], [-1.8, 8.99, 18.3], [-3.6, 9.02, 19.33], [-1.8, 7.22, 19.93], [-3.59, 7.2, 20.91], [-3.6, 8.99, 21.91], [-1.87, 7.21, 22.68], [-1.96, 9.0, 23.58], [-3.7, 8.97, 24.5], [-5.41, 3.6, 6.89], [-5.41, 5.4, 7.83], [-0.02, 1.81, 8.77], [-5.41, 3.6, 9.5], [3.58, 7.19, 10.47], [-0.01, 1.8, 11.48], [-5.4, 3.6, 12.08], [-5.39, 5.39, 13.09], [0.0, 1.8, 14.14], [-5.39, 3.6, 14.65], [0.0, 0.0, 15.69], [0.0, 1.8, 16.74], [-5.39, 3.6, 17.25], [-5.39, 5.39, 18.3], [0.0, 1.82, 19.32], [-5.39, 3.62, 19.9], [-3.57, 10.76, 20.89], [-0.08, 1.79, 21.89], [-5.47, 3.57, 22.6], [-5.49, 5.39, 23.49], [-0.05, 1.74, 24.47], [1.78, 3.6, 6.89], [1.78, 5.4, 7.83], [-0.02, 5.4, 8.77], [1.78, 3.6, 9.5], [-0.02, 3.6, 10.47], [-0.01, 5.4, 11.48], [1.8, 3.6, 12.08], [1.8, 5.39, 13.09], [0.0, 5.39, 14.14], [-5.39, 7.19, 14.65], [0.0, 3.6, 15.69], [0.0, 5.39, 16.74], [-5.39, 7.19, 17.25], [1.8, 5.39, 18.3], [0.0, 5.41, 19.34], [1.79, 3.63, 19.94], [-0.02, 3.62, 20.9], [-0.1, 5.41, 21.93], [1.69, 3.64, 22.67], [1.63, 5.4, 23.67], [-0.19, 5.34, 24.56], [1.78, 7.2, 6.89], [-1.81, 1.8, 7.83], [-3.61, 1.81, 8.77], [1.78, 7.2, 9.5], [-0.02, 7.19, 10.47], [-0.01, 8.99, 11.48], [1.8, 7.19, 12.08], [-1.8, 1.8, 13.09], [-3.6, 1.8, 14.14], [1.8, 7.19, 14.65], [0.0, 7.19, 15.69], [-3.6, 1.8, 16.74], [1.8, 7.19, 17.25], [-1.8, 1.8, 18.3], [-3.6, 1.82, 19.33], [1.8, 7.21, 19.94], [0.01, 7.2, 20.92], [-0.02, 8.98, 21.91], [1.69, 7.15, 22.7], [-1.81, 1.8, 23.5], [-3.61, 2.05, 24.5], [0.91, 4.49, 46.87], [-4.56, 7.24, 45.71], [-0.8, 5.36, 45.7], [-2.68, 1.8, 45.66], [-6.27, 3.6, 45.66], [-5.44, 5.36, 44.39], [-3.59, 9.08, 44.38], [0.92, 4.5, 44.37], [0.09, 7.23, 44.39], [-1.76, 3.53, 44.39], [-4.47, 2.7, 44.55], [1.77, 6.2, 43.07], [0.07, 2.8, 43.08], [-3.63, 4.39, 43.18], [-1.72, 8.21, 43.18], [0.91, 4.5, 41.71], [-4.48, 2.7, 41.79], [-4.56, 7.25, 40.36], [-0.79, 5.35, 40.35], [-2.77, 1.86, 40.36], [-6.19, 3.55, 40.35], [-5.38, 5.4, 39.06], [-3.57, 9.0, 39.05], [0.92, 4.51, 39.05], [0.02, 7.2, 39.06], [-1.78, 3.61, 39.05], [-4.47, 2.71, 39.05], [1.77, 6.22, 37.75], [0.07, 2.8, 37.75], [-3.63, 4.42, 37.75], [-1.73, 8.19, 37.75], [0.92, 4.51, 36.36], [-4.48, 2.71, 36.36], [-4.56, 7.25, 34.98], [-0.79, 5.35, 34.98], [-2.77, 1.86, 34.98], [-6.19, 3.55, 34.98], [-5.38, 5.4, 33.69], [-3.57, 9.0, 33.67], [0.92, 4.51, 33.67], [0.02, 7.2, 33.69], [-1.78, 3.61, 33.67], [-4.47, 2.71, 33.67], [1.77, 6.22, 32.38], [0.07, 2.8, 32.37], [-3.63, 4.42, 32.38], [-1.73, 8.19, 32.37], [0.93, 4.55, 30.97], [-4.5, 2.69, 30.98], [-4.58, 7.33, 29.61], [-0.74, 5.41, 29.63], [-2.84, 1.8, 29.62], [-6.2, 3.49, 29.62], [-5.47, 5.42, 28.55], [-3.59, 9.01, 28.24], [0.9, 4.52, 28.24], [0.0, 7.21, 28.24], [-1.75, 3.58, 28.58], [-4.48, 2.71, 28.27], [1.77, 6.27, 26.99], [-0.04, 2.66, 27.3], [-3.5, 4.69, 27.47], [-1.77, 8.17, 27.02], [-3.66, 3.53, 25.68]], "relaxed_positions_A": [[-1.82, 3.6, 6.89], [-1.81, 5.4, 7.83], [-3.61, 5.4, 8.77], [-1.81, 3.6, 9.5], [-3.61, 3.6, 10.47], [-3.6, 5.4, 11.48], [-1.8, 3.6, 12.08], [-1.8, 5.39, 13.09], [-3.6, 5.39, 14.14], [-1.8, 3.6, 14.65], [-3.6, 3.6, 15.69], [-3.6, 5.39, 16.74], [-1.8, 3.6, 17.25], [-1.8, 5.39, 18.3], [-3.6, 5.4, 19.3], [-1.8, 3.6, 19.88], [-3.59, 3.57, 20.91], [-3.65, 5.4, 21.87], [-1.82, 3.58, 22.53], [-1.88, 5.37, 23.51], [-3.68, 5.24, 24.46], [-1.82, 7.2, 6.89], [-1.81, 9.0, 7.83], [-3.61, 9.0, 8.77], [-1.81, 7.2, 9.5], [-3.61, 7.19, 10.47], [-3.6, 8.99, 11.48], [-1.8, 7.19, 12.08], [-1.8, 8.99, 13.09], [-3.6, 8.99, 14.14], [-1.8, 7.19, 14.65], [-3.6, 7.19, 15.69], [-3.6, 8.99, 16.74], [-1.8, 7.19, 17.25], [-1.8, 8.99, 18.3], [-3.6, 8.99, 19.31], [-1.8, 7.19, 19.92], [-3.59, 7.21, 20.91], [-3.51, 8.98, 21.88], [-1.82, 7.21, 22.68], [-1.93, 8.99, 23.61], [-3.68, 8.94, 24.48], [-5.41, 3.6, 6.89], [-5.41, 5.4, 7.83], [-0.02, 1.81, 8.77], [-5.41, 3.6, 9.5], [3.58, 7.19, 10.47], [-0.01, 1.8, 11.48], [-5.4, 3.6, 12.08], [-5.39, 5.39, 13.09], [0.0, 1.8, 14.14], [-5.39, 3.6, 14.65], [0.0, 0.0, 15.69], [0.0, 1.8, 16.74], [-5.39, 3.6, 17.25], [-5.39, 5.39, 18.3], [0.0, 1.79, 19.3], [-5.39, 3.59, 19.89], [-3.56, 10.75, 20.9], [-0.03, 1.78, 21.87], [-5.41, 3.56, 22.58], [-5.46, 5.38, 23.49], [-0.01, 1.71, 24.44], [1.78, 3.6, 6.89], [1.78, 5.4, 7.83], [-0.02, 5.4, 8.77], [1.78, 3.6, 9.5], [-0.02, 3.6, 10.47], [-0.01, 5.4, 11.48], [1.8, 3.6, 12.08], [1.8, 5.39, 13.09], [0.0, 5.39, 14.14], [-5.39, 7.19, 14.65], [0.0, 3.6, 15.69], [0.0, 5.39, 16.74], [-5.39, 7.19, 17.25], [1.8, 5.39, 18.3], [0.0, 5.38, 19.32], [1.79, 3.6, 19.93], [-0.02, 3.62, 20.91], [-0.08, 5.4, 21.92], [1.73, 3.65, 22.69], [1.63, 5.39, 23.75], [-0.22, 5.27, 24.55], [1.78, 7.2, 6.89], [-1.81, 1.8, 7.83], [-3.61, 1.81, 8.77], [1.78, 7.2, 9.5], [-0.02, 7.19, 10.47], [-0.01, 8.99, 11.48], [1.8, 7.19, 12.08], [-1.8, 1.8, 13.09], [-3.6, 1.8, 14.14], [1.8, 7.19, 14.65], [0.0, 7.19, 15.69], [-3.6, 1.8, 16.74], [1.8, 7.19, 17.25], [-1.8, 1.8, 18.3], [-3.6, 1.79, 19.31], [1.8, 7.17, 19.93], [0.0, 7.18, 20.93], [0.04, 8.96, 21.88], [1.73, 7.12, 22.71], [-1.77, 1.78, 23.5], [-3.55, 2.04, 24.46], [0.86, 4.52, 46.79], [-4.61, 7.27, 45.63], [-0.85, 5.39, 45.62], [-2.73, 1.84, 45.58], [-6.32, 3.63, 45.58], [-5.5, 5.4, 44.31], [-3.64, 9.11, 44.3], [0.87, 4.54, 44.29], [0.04, 7.26, 44.31], [-1.81, 3.56, 44.31], [-4.53, 2.74, 44.47], [1.72, 6.24, 43.0], [0.02, 2.83, 43.0], [-3.68, 4.42, 43.1], [-1.77, 8.25, 43.1], [0.86, 4.54, 41.63], [-4.53, 2.74, 41.71], [-4.61, 7.29, 40.28], [-0.84, 5.39, 40.28], [-2.82, 1.9, 40.28], [-6.24, 3.59, 40.28], [-5.43, 5.44, 38.98], [-3.62, 9.04, 38.97], [0.87, 4.54, 38.97], [-0.04, 7.24, 38.98], [-1.83, 3.64, 38.97], [-4.52, 2.75, 38.97], [1.72, 6.26, 37.67], [0.02, 2.83, 37.67], [-3.68, 4.46, 37.67], [-1.78, 8.23, 37.67], [0.87, 4.54, 36.28], [-4.53, 2.75, 36.28], [-4.61, 7.29, 34.9], [-0.84, 5.39, 34.9], [-2.82, 1.9, 34.9], [-6.24, 3.59, 34.9], [-5.43, 5.44, 33.61], [-3.62, 9.04, 33.59], [0.87, 4.54, 33.59], [-0.04, 7.24, 33.61], [-1.83, 3.64, 33.59], [-4.52, 2.75, 33.59], [1.72, 6.26, 32.3], [0.02, 2.83, 32.3], [-3.68, 4.46, 32.3], [-1.78, 8.23, 32.3], [0.89, 4.59, 30.88], [-4.55, 2.71, 30.9], [-4.62, 7.38, 29.52], [-0.77, 5.47, 29.54], [-2.87, 1.83, 29.56], [-6.26, 3.52, 29.55], [-5.54, 5.46, 28.49], [-3.63, 9.05, 28.13], [0.86, 4.57, 28.15], [-0.02, 7.26, 28.14], [-1.8, 3.63, 28.51], [-4.52, 2.75, 28.21], [1.74, 6.3, 26.85], [-0.08, 2.72, 27.2], [-3.56, 4.73, 27.4], [-1.8, 8.22, 26.9], [-3.65, 3.47, 25.69]], "largest_force_eV_per_A": 0.054}, "notes_on_the_results": {"warnings": ["In the slab of Cu₃NbS₄, the elements' potentials have shifted from the bulk's by amounts that differ by 0.47 eV, and their mean places its edges.", "Cu₃NbS₄'s bare levels, and so the dipole, are those of its partly filled plane, and may be far from a real surface's. So may the line-up, where the crystals hardly bond.", "Alone, the slab of Cu₃NbS₄ has rearranged, moving an atom of Cu by 4.0 Å. Its bare levels are that slab's, and the work is measured against it.", "The joined cell is the search's own, and wasn't started again from the lower bare film, so it may not be the lowest. A lower one would have a higher work, and could have another line-up and dipole.", "The comparison with measurements had each search's own bare slabs and joined cell, so it doesn't test a work that is found this way."], "why_null": "Values of valence_offset_eV, conduction_offset_eV, work_of_separation_J_per_m2, interface_dipole_eV and alignment that aren't known to be sound are left out."}, "run_times": ["structure search with the learned potential PET-MAD and D3 (169 atoms): 383 s on 16 vCPUs (AMD EPYC).", "r²SCAN+rVV10 potentials and edges of a bulk crystal in our DFT code, 2 runs (6 to 8 atoms): 4 to 8 s each on 16 vCPUs (AMD EPYC, Intel Xeon).", "HSE06 band edges of a bulk crystal in our DFT code, 2 runs (6 to 8 atoms): 6 to 28 s each on 16 vCPUs (AMD EPYC).", "r²SCAN+rVV10 relaxation of a slab in our DFT code, 3 runs (64 to 169 atoms): 39 to 527 s each on 16 vCPUs (AMD EPYC).", "r²SCAN+rVV10 single point of a slab in our DFT code, 3 runs (64 to 169 atoms): 63 to 404 s each on 16 vCPUs (AMD EPYC).", "r²SCAN+rVV10 relaxation of the film that starts from the table's slab in our DFT code (64 atoms): 56 s on 16 vCPUs (Intel Xeon).", "r²SCAN+rVV10 single point of the film that starts from the table's slab in our DFT code (64 atoms): 154 s on 16 vCPUs (Intel Xeon).", "HSE06 band edges of ZrO₂, at listed points and over the zone, in our DFT code (6 atoms): 6 s on 16 vCPUs (Intel Xeon).", "HSE06 band edges of Cu₃NbS₄, at listed points and over the zone, in our DFT code (8 atoms): 17 s on 16 vCPUs (AMD EPYC)."]}